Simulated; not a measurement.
{"formula": "BaIn11", "space_group": "I4_1/amd", "property": "Bader charges", "method": {"name": "r²SCAN, with Bader's analysis of the density", "program": "our DFT code", "known_error": "In our tests on over 100 crystals, our DFT code's and VASP's mean charges of an element differed by 0.01 e in the median, and by about 0.3 e at most, in perchlorates, where our DFT code's match a calculation with all the electrons."}, "notes": ["Sites are numbered by element in the order of the structure's list, and are given only where an element's atoms differ by 0.05 e or more.", "A Bader charge is not an oxidation state: in a salt it's usually smaller, and in an alloy it also counts how the atoms share the space.", "Our own script averages the atoms' charges, and gives any maximum of the density on a bond between two like atoms of a non-metal or metalloid to those atoms.", "Electrons between the atoms, as in an electride, count as an atom's unless the density has a maximum there."], "structure": {"origin_choice": 2, "cell": {"a": 12.22, "c": 9.19}, "sites": [["Ba", "4a", 0, 0.75, 0.125], ["In", "4b", 0, 0.25, 0.375], ["In", "8d", 0, 0, 0.5], ["In", "32i", 0.1228, 0.048, 0.1606]], "relaxed_in": "r²SCAN", "starting_structure": "a guess, made by putting other elements into a known structure and scaling its cell"}, "values": {"mean_charges_e": {"Ba": 1.29, "In": -0.12}, "charges_of_unlike_sites_e": {"In1": 0.03, "In2": -0.07, "In3": -0.15}, "mean_basin_volumes_Å3": {"Ba": 31.5, "In": 28.3}}, "ground_state": {"method": "r²SCAN", "program": "our DFT code", "energy_above_hull_meV_per_atom": 63, "magnetic_order": "none"}, "run_times": {"this_property": ["Our DFT code, r²SCAN single point with Bader charges (24 atoms, 160 k-points): 39 s on 16 vCPUs (Intel Xeon)."]}}